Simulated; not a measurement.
{"material": "R-3m RbSmS₂(0001) on Cmc2₁ ZrGeTe₄(010)", "family": "junctions of semiconductors and insulators", "design": {"substrate": "ZrGeTe4", "film": "RbSmS2", "fit": 1}, "method": "One abrupt interface between two stoichiometric slabs in vacuum, at 0 K, with the film strained to the substrate. Indices are on the axes of each space group's standard setting. Each crystal was relaxed beforehand in r²SCAN+rVV10 in VASP. The learned potential PET-MAD ranked its faces and endings, and with D3 chose the arrangement, and but for magnetic metals and some other magnets set the film's thinning and inner displacements and each slab's far face, which DFT holds as they are. r²SCAN+rVV10 in our DFT code (PAW, 480 eV, dipole correction) relaxed up to 6 Å on each side of the interface, and the same atoms of each slab alone, for up to three pairs of endings. The values are those of the pair with the highest work of separation less the cost of its two cuts, which is the potential's less what the bare slabs gain in DFT. Band edges are those of the unstrained bulk crystals in HSE06, plus any spin–orbit shift from r²SCAN in VASP, lined up by the atoms' potentials in each slab's middle, and followed to the interface along any field there.", "check_against_measurements": {"summary": "The valence offsets were compared with published measurements on 103 pairs, whatever face was measured, and the conduction offsets on 40, many of them derived from measured gaps. They were 0.91 and 0.93 eV off (root mean square). Half of the valence offsets were within 0.38 eV, but 19 missed by over 1 eV, and the worst by 3.9 eV. Sorted afterwards, those with a face that is said to be made neutral by a partly filled plane, or with a warning of a field, did no better than predicting no change, and those with a gap of over 6 eV were about 1.2 eV off. The work and the dipole are unchecked. About a fifth of the library was added after this comparison: most of its magnets, ordered alloys and semimetals, every crystal of over 24 atoms, and those with Pr, Nd or a noble gas.", "properties": {"valence offset": {"bar": "missed, with a mean error in a change of 0.92 eV, against a bar of 0.35 and 1.76 for predicting no change", "least_change_taken_as_resolved": "0.95 eV"}, "conduction offset": {"bar": "missed, with a mean error in a change of 0.70 eV, against a bar of 0.35 and 1.42 for predicting no change", "least_change_taken_as_resolved": "0.95 eV"}}}, "known_limit": "Where our DFT code holds a lanthanide's 4f shell in the core, it uses pslibrary's PAW files with an added f projector. That projector was set by agreement with VASP, so a repeat in VASP isn't wholly independent. Our DFT code often warns that a k-mesh, which is shifted off Γ, lacks the crystal's symmetry. For 107 bulk crystals with that warning, the HSE06 gaps were within 0.1 eV of VASP's. Its effect on the slabs is untested.", "warnings": ["Spin–orbit coupling may close or invert ZrGeTe₄'s gap, which these edges don't allow for, so they may be out by a few tenths of an eV.", "The 4f electrons of Sm are held in the core, as for a trivalent atom, by pslibrary's PAW files with an added f projector that was set by agreement with VASP.", "Nothing tests how far the two crystals would react in time, or whether this interface could be grown. Other faces, endings or oxygen contents can give very different values."], "caution": "Some of these results are doubtful; see the notes after them.", "substrate": {"formula": "ZrGeTe4", "space_group": "Cmc2_1", "lattice_lengths_A": [3.995, 16.255, 11.091], "face": "(010)", "cells_in_the_ending": 1, "outer_planes_before_relaxing": "Te, Te at 1.3 Å, Te at 1.7 Å, Zr at 2.2 Å", "on_the_relaxed_bare_face": "each element's outermost atom lies at a depth of 0.0 Å for Te, 2.2 Å for Zr and 3.4 Å for Ge", "hse06_gap_eV": 0.64, "r2scan_rvv10_gap_without_spin_orbit_coupling_eV": 0.45, "spin_orbit_coupling_included": true, "bare_ionisation_energy_eV": 4.76, "bare_electron_affinity_eV": 4.12}, "film": {"formula": "RbSmS2", "space_group": "R-3m", "lattice_lengths_A": [4.138, 4.138, 22.897], "face": "(0001)", "cells_in_the_ending": 2, "outer_planes_before_relaxing": "Rb, S₂ at 2.3 Å", "on_the_relaxed_bare_face": "each element's outermost atom lies at a depth of 0.0 Å for Rb, 2.0 Å for S and 3.4 Å for Sm", "note": "The lattice lengths are the unstrained crystal's, and the bare levels the strained film's.", "hse06_gap_eV": 3.09, "r2scan_rvv10_gap_without_spin_orbit_coupling_eV": 2.55, "spin_orbit_coupling_included": true, "bare_ionisation_energy_eV": 2.31, "bare_electron_affinity_eV": -0.78}, "fit": "6 cells of RbSmS₂(0001) on 2 of ZrGeTe₄(010), with [11-20] along [100], in 88.6 Å² and 144 atoms; the film is strained by +3.2% and −3.5% in the plane and +0.2% along its normal", "values": {"valence_offset_eV": 0.33, "conduction_offset_eV": 2.79, "work_of_separation_J_per_m2": 0.22, "shortest_distance_across_A": 3.63, "interface_dipole_eV": -2.12, "alignment": "staggered (type II), with the lower conduction edge in ZrGeTe₄ and the higher valence edge in RbSmS₂"}, "standard_errors": {"valence_offset_eV": 0.2, "conduction_offset_eV": 0.2, "interface_dipole_eV": 0.2}, "definitions": {"valence_offset_eV": "The film's valence edge less the substrate's.", "conduction_offset_eV": "The film's conduction edge less the substrate's.", "work_of_separation_J_per_m2": "The energy to part the interface into two relaxed slabs, with the film still strained.", "shortest_distance_across_A": "The shortest distance between an atom of the substrate and one of the film.", "interface_dipole_eV": "How far joining raises the film's levels against the substrate's, from where a common vacuum level puts them.", "standard_errors": "Rough allowances for tied endings, a field in a slab, charge in r²SCAN's bands or a semimetal's gap on the k-mesh. They aren't statistical, and leave out the method's own error."}, "search": ["the learned potential PET-MAD, with D3's dispersion, relaxed 32 placings, and has a work of separation of 0.40 J/m² for this one", "ZrGeTe₄ ends, before relaxing and in one cell of its face, in Te, Te at 1.3 Å, Te at 1.7 Å, Zr at 2.2 Å", "RbSmS₂(0001) is made neutral by a partly filled outer plane, and ends, before relaxing and in 2 cells of its face, in Rb, S₂ at 2.3 Å", "the potential has no spin, and was given Y in place of Sm"], "other_endings": [], "bonding": "shortest distance across 3.63 Å (Rb–Te, the film's atom first); contacts within 1.17 times their covalent radii and 0.7 Å of both atoms' shortest: Rb–Te 7.9 per nm² at 3.63–3.81 Å", "structure": {"cell_A": [[3.995, 0.0, 0.0], [0.0, 22.182, 0.0], [0.0, 0.0, 61.44]], "symbols": "Te Te Te Zr Te Ge Ge Te Zr Te Te Te Te Te Te Zr Te Ge Ge Te Zr Te Te Te Te Te Te Zr Te Ge Ge Te Zr Te Te Te Te Te Te Zr Te Ge Ge Te Zr Te Te Te Te Te Te Zr Te Ge Ge Te Zr Te Te Te Te Te Te Zr Te Ge Ge Te Zr Te Te Te Rb S S Sm Sm S S Rb Rb S S Sm Sm S S Rb Rb S S Sm Sm S S Rb Rb S S Sm Sm S S Rb Rb S S Sm Sm S S Rb Rb S S Sm Sm S S Rb Rb S S Sm Sm S S Rb Rb S S Sm Sm S S Rb Rb S S Sm Sm S S Rb", "substrate_atoms": 72, "positions_from_the_learned_potential_A": [[0.01, 10.73, 6.9], [0.0, 2.08, 8.14], [1.99, 8.04, 8.5], [2.0, 0.02, 9.02], [2.0, 4.7, 10.14], [3.99, 7.69, 10.26], [2.0, 2.13, 10.94], [0.0, 10.26, 11.06], [4.0, 5.55, 12.17], [4.0, 2.52, 12.69], [2.0, 7.61, 13.02], [2.0, 5.22, 14.35], [2.0, 10.76, 14.94], [2.0, 2.07, 16.28], [0.0, 8.07, 16.61], [4.0, 0.01, 17.13], [0.0, 4.7, 18.26], [2.0, 7.66, 18.36], [0.0, 2.12, 19.06], [2.0, 10.24, 19.16], [2.0, 5.55, 20.3], [2.0, 2.52, 20.81], [4.0, 7.61, 21.15], [4.0, 5.22, 22.48], [4.0, 10.76, 23.07], [4.0, 2.07, 24.41], [2.0, 8.07, 24.74], [2.0, 0.0, 25.23], [1.99, 4.75, 26.36], [0.0, 7.7, 26.47], [1.99, 2.17, 27.12], [3.99, 10.25, 27.28], [3.99, 5.65, 28.38], [3.99, 2.57, 28.89], [2.01, 7.77, 29.31], [1.99, 5.32, 30.49], [0.01, 21.82, 6.9], [0.0, 13.17, 8.14], [1.99, 19.14, 8.5], [2.0, 11.11, 9.02], [2.0, 15.79, 10.14], [3.99, 18.78, 10.26], [2.0, 13.22, 10.94], [0.0, 21.35, 11.06], [4.0, 16.64, 12.17], [4.0, 13.61, 12.69], [2.0, 18.7, 13.02], [2.0, 16.31, 14.35], [2.0, 21.86, 14.94], [2.0, 13.16, 16.28], [0.0, 19.16, 16.61], [4.0, 11.1, 17.13], [0.0, 15.79, 18.26], [2.0, 18.76, 18.36], [0.0, 13.21, 19.06], [2.0, 21.33, 19.16], [2.0, 16.64, 20.3], [2.0, 13.61, 20.81], [4.0, 18.7, 21.15], [4.0, 16.31, 22.48], [4.0, 21.86, 23.07], [4.0, 13.16, 24.41], [2.0, 19.16, 24.74], [2.0, 11.09, 25.21], [1.99, 15.74, 26.33], [0.0, 18.76, 26.47], [1.99, 13.18, 27.13], [3.99, 21.32, 27.29], [3.99, 16.58, 28.34], [3.99, 13.52, 28.91], [2.0, 18.62, 29.27], [2.0, 16.12, 30.46], [3.99, 10.47, 54.54], [3.99, 8.12, 52.49], [1.99, 11.78, 52.53], [3.99, 13.08, 51.12], [1.99, 9.33, 51.03], [3.99, 10.62, 49.62], [1.99, 6.88, 49.62], [1.99, 11.89, 47.33], [3.99, 8.19, 47.33], [1.99, 9.42, 45.01], [3.99, 13.12, 45.01], [1.99, 6.96, 43.5], [3.99, 10.65, 43.5], [1.99, 11.88, 41.99], [3.99, 8.19, 41.99], [3.99, 13.12, 39.68], [1.99, 9.42, 39.68], [3.99, 10.7, 37.37], [1.99, 14.41, 37.38], [3.99, 8.22, 35.82], [1.99, 11.97, 35.89], [3.99, 13.2, 34.46], [1.99, 9.54, 34.41], [3.99, 10.81, 32.17], [3.99, 3.08, 54.54], [3.99, 0.73, 52.49], [1.99, 4.38, 52.53], [3.99, 5.69, 51.12], [1.99, 1.93, 51.03], [3.99, 3.23, 49.62], [1.99, 21.67, 49.62], [1.99, 4.49, 47.33], [3.99, 0.8, 47.33], [1.99, 2.03, 45.01], [3.99, 5.73, 45.01], [1.99, 21.75, 43.5], [3.99, 3.26, 43.5], [1.99, 4.49, 41.99], [3.99, 0.79, 41.99], [3.99, 5.72, 39.68], [1.99, 2.03, 39.68], [3.99, 3.34, 37.51], [1.99, 7.08, 37.39], [3.99, 0.83, 36.04], [1.99, 4.58, 36.02], [3.99, 5.73, 34.56], [1.99, 2.11, 34.68], [3.99, 3.12, 32.53], [3.99, 17.87, 54.54], [3.99, 15.52, 52.49], [1.99, 19.17, 52.53], [3.99, 20.47, 51.12], [1.99, 16.72, 51.03], [3.99, 18.02, 49.62], [1.99, 14.28, 49.62], [1.99, 19.28, 47.33], [3.99, 15.58, 47.33], [1.99, 16.82, 45.01], [3.99, 20.51, 45.01], [1.99, 14.35, 43.5], [3.99, 18.05, 43.5], [1.99, 19.28, 41.99], [3.99, 15.58, 41.99], [3.99, 20.51, 39.68], [1.99, 16.82, 39.68], [3.99, 18.07, 37.49], [1.99, 21.81, 37.54], [3.99, 15.61, 35.86], [1.99, 19.37, 36.07], [3.99, 20.64, 34.7], [1.99, 16.99, 34.56], [3.99, 18.48, 32.49]], "relaxed_positions_A": [[0.01, 10.73, 6.9], [0.0, 2.08, 8.14], [1.99, 8.04, 8.5], [2.0, 0.02, 9.02], [2.0, 4.7, 10.14], [3.99, 7.69, 10.26], [2.0, 2.13, 10.94], [0.0, 10.26, 11.06], [4.0, 5.55, 12.17], [4.0, 2.52, 12.69], [2.0, 7.61, 13.02], [2.0, 5.22, 14.35], [2.0, 10.76, 14.94], [2.0, 2.07, 16.28], [0.0, 8.07, 16.61], [4.0, 0.01, 17.13], [0.0, 4.7, 18.26], [2.0, 7.66, 18.36], [0.0, 2.12, 19.06], [2.0, 10.24, 19.16], [2.0, 5.55, 20.3], [2.0, 2.52, 20.81], [4.0, 7.61, 21.15], [4.0, 5.22, 22.48], [4.0, 10.76, 23.07], [4.0, 2.07, 24.41], [2.0, 8.07, 24.74], [2.0, 0.0, 25.26], [2.0, 4.74, 26.39], [-0.0, 7.69, 26.48], [2.0, 2.16, 27.17], [4.0, 10.25, 27.28], [3.99, 5.63, 28.42], [3.99, 2.57, 28.93], [2.0, 7.74, 29.28], [2.0, 5.37, 30.59], [0.01, 21.82, 6.9], [0.0, 13.17, 8.14], [1.99, 19.14, 8.5], [2.0, 11.11, 9.02], [2.0, 15.79, 10.14], [3.99, 18.78, 10.26], [2.0, 13.22, 10.94], [0.0, 21.35, 11.06], [4.0, 16.64, 12.17], [4.0, 13.61, 12.69], [2.0, 18.7, 13.02], [2.0, 16.31, 14.35], [2.0, 21.86, 14.94], [2.0, 13.16, 16.28], [0.0, 19.16, 16.61], [4.0, 11.1, 17.13], [0.0, 15.79, 18.26], [2.0, 18.76, 18.36], [0.0, 13.21, 19.06], [2.0, 21.33, 19.16], [2.0, 16.64, 20.3], [2.0, 13.61, 20.81], [4.0, 18.7, 21.15], [4.0, 16.31, 22.48], [4.0, 21.86, 23.07], [4.0, 13.16, 24.41], [2.0, 19.16, 24.74], [2.0, 11.1, 25.24], [2.0, 15.75, 26.35], [-0.0, 18.76, 26.49], [2.0, 13.19, 27.17], [4.0, 21.33, 27.3], [3.99, 16.59, 28.39], [3.99, 13.55, 28.95], [2.0, 18.63, 29.28], [2.0, 16.11, 30.51], [3.99, 10.45, 54.67], [3.99, 8.1, 52.62], [1.99, 11.75, 52.66], [3.99, 13.06, 51.25], [1.99, 9.3, 51.16], [3.99, 10.6, 49.75], [1.99, 6.86, 49.76], [1.99, 11.86, 47.46], [3.99, 8.17, 47.46], [1.99, 9.4, 45.15], [3.99, 13.1, 45.15], [1.99, 6.93, 43.64], [3.99, 10.63, 43.64], [1.99, 11.86, 42.12], [3.99, 8.16, 42.12], [3.99, 13.1, 39.81], [1.99, 9.4, 39.81], [3.99, 10.66, 37.44], [1.99, 14.4, 37.44], [3.99, 8.23, 35.84], [1.99, 11.96, 35.95], [3.99, 13.21, 34.43], [1.99, 9.55, 34.37], [3.99, 10.86, 32.27], [3.99, 3.06, 54.67], [3.99, 0.71, 52.62], [1.99, 4.36, 52.66], [3.99, 5.66, 51.25], [1.99, 1.91, 51.16], [3.99, 3.21, 49.75], [1.99, 21.65, 49.76], [1.99, 4.47, 47.46], [3.99, 0.77, 47.46], [1.99, 2.01, 45.15], [3.99, 5.7, 45.15], [1.99, 21.72, 43.64], [3.99, 3.24, 43.64], [1.99, 4.47, 42.12], [3.99, 0.77, 42.12], [3.99, 5.7, 39.81], [1.99, 2.0, 39.81], [3.99, 3.32, 37.57], [1.99, 7.05, 37.44], [3.99, 0.83, 36.11], [1.99, 4.59, 36.03], [3.99, 5.73, 34.46], [1.99, 2.09, 34.64], [3.99, 3.07, 32.57], [3.99, 17.84, 54.67], [3.99, 15.5, 52.62], [1.99, 19.15, 52.66], [3.99, 20.45, 51.25], [1.99, 16.7, 51.16], [3.99, 18.0, 49.75], [1.99, 14.26, 49.76], [1.99, 19.26, 47.46], [3.99, 15.56, 47.46], [1.99, 16.8, 45.15], [3.99, 20.49, 45.15], [1.99, 14.33, 43.64], [3.99, 18.03, 43.64], [1.99, 19.25, 42.12], [3.99, 15.56, 42.12], [3.99, 20.49, 39.81], [1.99, 16.79, 39.81], [3.99, 18.03, 37.53], [1.99, 21.78, 37.62], [3.99, 15.62, 35.89], [1.99, 19.37, 36.1], [3.99, 20.66, 34.65], [1.99, 17.01, 34.48], [3.99, 18.51, 32.51]], "largest_force_eV_per_A": 0.03}, "notes_on_the_results": {"warnings": ["RbSmS₂'s bare levels, and so the dipole, are those of its partly filled plane, and may be far from a real surface's. So may the line-up, where the crystals hardly bond.", "In r²SCAN's narrower gaps the two crystals' bands overlap, so charge that passes between them may make the offsets too small."]}, "run_times": ["structure search with the learned potential PET-MAD and D3 (144 atoms): 251 s on 16 vCPUs (AMD EPYC).", "r²SCAN+rVV10 potentials and edges of a bulk crystal in our DFT code, 2 runs (4 to 12 atoms): 11 to 12 s each on 16 vCPUs (AMD EPYC).", "HSE06 band edges of a bulk crystal in our DFT code (12 atoms): 29 s on 16 vCPUs (AMD EPYC).", "HSE06 band edges of a bulk crystal in our DFT code (4 atoms): 29 s on 16 vCPUs (AMD EPYC).", "r²SCAN+rVV10 relaxation of a slab in our DFT code, 3 runs (72 to 144 atoms): 150 to 1,835 s each on 16 vCPUs (Intel Xeon).", "r²SCAN+rVV10 single point of a slab in our DFT code, 3 runs (72 to 144 atoms): 76 to 943 s each on 16 vCPUs (Intel Xeon)."]}